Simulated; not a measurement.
{"material": "Fm-3m LaSe(100) on R-3c Cr₂O₃(10-11)", "family": "metals on semiconductors and insulators", "design": {"substrate": "Cr2O3", "film": "LaSe", "fit": 1}, "method": "One abrupt interface between two stoichiometric slabs in vacuum, at 0 K, with the film strained to the substrate. Indices are on the axes of each space group's standard setting. Each crystal was relaxed beforehand in r²SCAN+rVV10 in VASP. The learned potential PET-MAD ranked its faces and endings, and with D3 chose the arrangement, and but for magnetic metals and some other magnets set the film's thinning and inner displacements and each slab's far face, which DFT holds as they are. r²SCAN+rVV10 in our DFT code (PAW, 480 eV, dipole correction) relaxed up to 6 Å on each side of the interface, and the same atoms of each slab alone, for up to three pairs of endings. The values are those of the pair with the highest work of separation less the cost of its two cuts, which is the potential's less what the bare slabs gain in DFT. Band edges are those of the unstrained bulk crystals in HSE06, plus any spin–orbit shift from r²SCAN in VASP, lined up by the atoms' potentials in each slab's middle, and followed to the interface along any field there.", "check_against_measurements": {"summary": "The barriers were compared with published measurements on 249 pairs, whatever face was measured and with a pair's two barriers related by its measured gap, and were 0.45 eV off for electrons and 0.53 for holes (root mean square), with the largest misses on wide gaps. Their differences between two substrates under one metal beat predicting none, though for electrons only narrowly without the gaps of over 5 eV, but those between two metals on one substrate didn't: they were 0.44 eV off against 0.38, though 70% of those measured at 0.2 eV or more had the right sign. The works were compared with those of 62 pairs, mostly from liquid drops on ceramics or glass and then raised by 28% (the median by which the solid metals' calculated surface energies exceed their liquids' measured surface tensions), and were 0.76 J/m² too high on average, most of all on nitrides, SiC and diamond, and their differences were worse than predicting none (1.04 against 0.54 J/m²). The dipole is unchecked. Where two metals' barriers were calculated to differ by 0.65 eV or more, the measured difference was typically a third of that, so a ranking of metals is the calculation's, and may not hold in real contacts. The 25 electron barriers that were calculated at 0.6 eV or less, with 1.5 eV or more for holes, were 0.5 eV too low on average. About a fifth of the library was added after this comparison: most of its magnets, ordered alloys and semimetals, every crystal of over 24 atoms, and those with Pr, Nd or a noble gas. Eleven electron barriers with those metals, seven of them Cr's, were then 0.77 eV off, or 0.43 without Cr on BN, which was 2.2 eV too low. Three more were stopped unfinished.", "properties": {"electron barrier": {"bar": "missed, with an error in a change of substrate of 0.63 eV, against a bar of 0.40 and 1.31 for predicting no change", "least_change_taken_as_resolved": "0.65 eV"}, "hole barrier": {"bar": "missed, with an error in a change of substrate of 0.80 eV, against a bar of 0.40 and 1.71 for predicting no change", "least_change_taken_as_resolved": "0.8 eV"}}, "failed": {"a barrier's change between two metals on one substrate": "an error of 0.44 eV, against a bar of 0.40 and 0.38 for predicting no change", "work of separation": "an error in a change of 1.04 J/m², against a bar of 0.45 and 0.54 for predicting no change"}}, "known_limit": "Against measurements of liquid metals on crystals with a gap, this method's works of separation did worse than predicting no change. They are those of ideal, clean faces, and can be many times the measured ones, above all on diamond, SiC and nitrides. Our DFT code often warns that a k-mesh, which is shifted off Γ, lacks the crystal's symmetry. For 107 bulk crystals with that warning, the HSE06 gaps were within 0.1 eV of VASP's. Its effect on the slabs is untested.", "warnings": ["HSE06 can miss a magnet's gap by over 1 eV. It makes those of iron(III)'s and chromium(III)'s oxides too wide, and those of manganese(II)'s compounds too narrow.", "Nothing tests how far the two crystals would react in time, or whether this interface could be grown. Other faces, endings or oxygen contents can give very different values."], "caution": "Some of these results are doubtful; see the notes after them.", "substrate": {"formula": "Cr2O3", "space_group": "R-3c", "lattice_lengths_A": [4.943, 4.943, 13.626], "face": "(10-11)", "cells_in_the_ending": 1, "outer_planes_before_relaxing": "O, Cr at 0.4 Å, O at 0.8 Å, Cr at 1.2 Å", "on_the_relaxed_bare_face": "each element's outermost atom lies at a depth of 0.0 Å for O and 0.6 Å for Cr", "space_group_note": "The group is that without the spins. The cell was relaxed in a magnetic order of lower symmetry.", "hse06_gap_eV": 4.54, "r2scan_rvv10_gap_without_spin_orbit_coupling_eV": 2.59, "spin_orbit_coupling_included": false, "bare_ionisation_energy_eV": 7.27, "bare_electron_affinity_eV": 2.72}, "film": {"formula": "LaSe", "space_group": "Fm-3m", "lattice_lengths_A": [6.083, 6.083, 6.083], "face": "(100)", "cells_in_the_ending": 1, "outer_planes_before_relaxing": "LaSe, LaSe at 3.0 Å", "on_the_relaxed_bare_face": "each element's outermost atom lies at a depth of 0.0 Å for Se and 0.3 Å for La", "note": "The lattice lengths are the unstrained crystal's, and the bare levels the strained film's.", "bare_work_function_eV": 2.28}, "fit": "5 cells of LaSe(100) on 4 of Cr₂O₃(10-11), with [031] along [10-1-2], in 94.1 Å² and 220 atoms; the film is strained by +2.8% and −1.0% in the plane and −0.1% along its normal", "values": {"electron_barrier_eV": 1.78, "hole_barrier_eV": 2.76, "work_of_separation_J_per_m2": 2.69, "shortest_distance_across_A": 2.13, "interface_dipole_eV": -2.23}, "standard_errors": {}, "definitions": {"electron_barrier_eV": "The substrate's conduction edge less the Fermi level.", "hole_barrier_eV": "The Fermi level less the substrate's valence edge.", "work_of_separation_J_per_m2": "The energy to part the interface into two relaxed slabs, with the film still strained.", "shortest_distance_across_A": "The shortest distance between an atom of the substrate and one of the film.", "interface_dipole_eV": "How far joining raises the film's levels against the substrate's, from where a common vacuum level puts them."}, "search": ["the learned potential PET-MAD, with D3's dispersion, relaxed 32 placings, and has a work of separation of 2.31 J/m² for this one", "Cr₂O₃ ends, before relaxing and in one cell of its face, in O, Cr at 0.4 Å, O at 0.8 Å, Cr at 1.2 Å", "LaSe ends, before relaxing and in one cell of its face, in LaSe, LaSe at 3.0 Å", "the potential has no spin, and was given Ga in place of Cr"], "other_endings": [], "bonding": "shortest distance across 2.13 Å (La–O, the film's atom first); contacts within 1.17 times their covalent radii and 0.7 Å of both atoms' shortest: La–O 10.6 per nm² at 2.13–2.77 Å, Se–Cr 4.2 per nm² at 2.69–2.75 Å", "magnetism": ["bulk Cr₂O₃ is antiferromagnetic, with 2.8 µB on Cr, which came lowest from 10 collinear starts in VASP's r²SCAN before it was relaxed, by 23 meV for each magnetic atom; longer and non-collinear orders weren't tried, and the real crystal's may differ", "in our DFT code's spheres, which differ from VASP's, its magnetic atoms nearest the interface have 2.2 to 3.0 µB on Cr, against 2.1 µB on Cr at the bare face; inside the slab they have 2.3 to 2.4 µB on Cr", "Cr₂O₃'s cells are counted as magnetic ones, and its slab's moments needn't cancel", "with spins started as in the bulk, the joined cell has 1.8 µB, and its parts 0.0"], "moments_of_the_structures_atoms_bohr_magnetons": [-0.01, -2.02, -0.01, 2.01, -0.01, 0.02, -2.31, -0.01, 2.22, 0.0, -0.0, -2.28, 0.01, 2.37, -0.0, 0.01, -2.3, -0.0, 2.34, -0.0, 0.0, -2.34, -0.0, 2.34, 0.0, 0.0, -2.34, 0.0, 2.34, -0.0, 0.0, -2.32, -0.0, 2.32, -0.0, -0.0, -2.33, -0.01, 2.32, -0.01, 0.03, -2.23, 0.01, 2.56, 0.0, -0.01, -2.02, -0.01, 2.01, -0.01, 0.02, -2.31, -0.01, 2.22, 0.0, -0.0, -2.28, 0.01, 2.37, -0.0, 0.01, -2.3, -0.0, 2.34, -0.0, 0.0, -2.34, -0.0, 2.34, 0.0, -0.0, -2.34, -0.0, 2.34, 0.0, -0.0, -2.34, 0.0, 2.33, -0.0, 0.0, -2.34, 0.01, 2.36, 0.01, -0.02, -2.22, 0.03, 2.95, 0.01, -0.01, -2.02, -0.01, 2.01, -0.01, 0.02, -2.31, -0.01, 2.22, 0.0, -0.0, -2.28, 0.01, 2.37, -0.0, 0.01, -2.3, -0.0, 2.34, -0.0, 0.0, -2.34, -0.0, 2.34, 0.0, 0.0, -2.34, -0.0, 2.34, 0.0, 0.0, -2.35, 0.0, 2.33, -0.0, 0.0, -2.33, -0.0, 2.39, -0.0, -0.0, -2.61, 0.01, 2.63, -0.0, -0.01, -2.02, -0.01, 2.01, -0.01, 0.02, -2.31, -0.01, 2.22, 0.0, -0.0, -2.28, 0.01, 2.37, -0.0, 0.01, -2.3, -0.0, 2.34, -0.0, 0.0, -2.34, -0.0, 2.34, -0.0, 0.0, -2.34, -0.0, 2.33, 0.0, 0.0, -2.34, -0.0, 2.34, 0.01, -0.0, -2.3, 0.01, 2.32, -0.02, 0.0, -2.47, 0.02, 2.18, 0.0, 0.0, -0.0, -0.0, 0.0, -0.0, 0.0, -0.0, -0.01, -0.0, -0.0, 0.0, -0.0, -0.0, 0.0, 0.04, -0.01, 0.0, -0.0, -0.0, 0.0, 0.02, 0.0, 0.05, 0.04, 0.0, -0.0, -0.0, -0.0, -0.0, 0.0, 0.01, -0.01, 0.0, -0.0, -0.0, -0.0, 0.0, 0.0, 0.01, -0.01], "structure": {"cell_A": [[0.0, 9.521, 0.0], [-9.886, 0.0, 0.0], [0.0, 0.0, 43.2]], "symbols": "O Cr O Cr O O Cr O Cr O O Cr O Cr O O Cr O Cr O O Cr O Cr O O Cr O Cr O O Cr O Cr O O Cr O Cr O O Cr O Cr O O Cr O Cr O O Cr O Cr O O Cr O Cr O O Cr O Cr O O Cr O Cr O O Cr O Cr O O Cr O Cr O O Cr O Cr O O Cr O Cr O O Cr O Cr O O Cr O Cr O O Cr O Cr O O Cr O Cr O O Cr O Cr O O Cr O Cr O O Cr O Cr O O Cr O Cr O O Cr O Cr O O Cr O Cr O O Cr O Cr O O Cr O Cr O O Cr O Cr O O Cr O Cr O O Cr O Cr O O Cr O Cr O O Cr O Cr O O Cr O Cr O La Se La Se La Se La Se La Se La Se La Se La Se La Se La Se La Se La Se La Se La Se La Se La Se La Se La Se La Se La Se", "substrate_atoms": 180, "positions_from_the_learned_potential_A": [[-1.42, 0.03, 6.74], [-2.4, 4.16, 7.5], [-6.13, 2.78, 7.61], [-2.16, 1.17, 7.94], [-3.98, 0.92, 8.24], [-3.26, 3.4, 9.06], [-4.91, 2.53, 9.16], [-1.4, 1.16, 9.72], [-2.49, 4.56, 10.31], [-5.68, 3.83, 10.49], [-4.18, 1.56, 10.96], [-2.48, 0.81, 11.31], [-3.45, 4.18, 11.85], [-4.94, 2.9, 12.18], [-1.71, 2.03, 12.57], [-5.7, 4.56, 13.04], [-2.47, 3.68, 13.43], [-3.99, 2.42, 13.83], [-2.47, 1.16, 14.22], [-0.76, 0.29, 14.61], [-1.71, 2.82, 15.08], [-4.94, 1.95, 15.47], [-3.42, 0.68, 15.87], [-2.47, 4.18, 16.26], [-4.18, 3.31, 16.65], [-0.76, 1.08, 17.12], [-2.47, 0.21, 17.51], [-6.46, 3.71, 17.91], [-4.94, 2.44, 18.31], [-3.23, 1.57, 18.7], [-4.18, 4.1, 19.17], [-2.48, 3.31, 19.45], [-5.92, 2.0, 20.01], [-2.52, 0.63, 20.35], [-6.68, 4.61, 20.79], [-3.25, 2.33, 21.23], [-4.96, 1.61, 21.64], [-1.47, 0.26, 22.07], [-2.47, 3.72, 22.25], [-5.71, 2.87, 22.93], [-4.24, 0.59, 23.44], [-4.81, 4.69, 23.52], [-3.3, 3.51, 23.91], [-5.12, 1.9, 24.65], [-1.66, 1.24, 24.96], [-3.89, 4.79, 6.74], [-4.87, 8.92, 7.5], [-8.6, 7.54, 7.61], [-4.63, 5.93, 7.94], [-6.45, 5.68, 8.24], [-5.73, 8.17, 9.06], [-7.38, 7.29, 9.16], [-3.87, 5.92, 9.72], [-4.96, 9.32, 10.31], [-8.15, 8.59, 10.49], [-6.65, 6.32, 10.96], [-4.95, 5.57, 11.31], [-5.93, 8.94, 11.85], [-7.41, 7.66, 12.18], [-4.18, 6.79, 12.57], [-8.17, 9.32, 13.04], [-4.94, 8.44, 13.43], [-6.46, 7.18, 13.83], [-4.94, 5.92, 14.22], [-3.23, 5.05, 14.61], [-4.18, 7.58, 15.08], [-7.41, 6.71, 15.47], [-5.89, 5.44, 15.87], [-4.94, 8.94, 16.26], [-6.65, 8.07, 16.65], [-3.23, 5.84, 17.12], [-4.94, 4.97, 17.51], [-8.94, 8.47, 17.91], [-7.41, 7.2, 18.31], [-5.7, 6.33, 18.7], [-6.65, 8.86, 19.17], [-4.93, 8.11, 19.53], [-8.4, 6.77, 19.97], [-4.98, 5.42, 20.32], [-9.12, 9.44, 20.77], [-5.73, 7.15, 21.26], [-7.42, 6.34, 21.53], [-3.97, 5.08, 21.9], [-4.98, 8.39, 22.51], [-8.24, 7.59, 22.86], [-6.59, 5.29, 23.3], [-7.36, 9.32, 23.64], [-6.06, 7.95, 24.2], [-7.56, 6.51, 24.45], [-4.03, 5.77, 24.96], [-6.36, 0.03, 6.74], [-7.35, 4.16, 7.5], [-1.18, 2.78, 7.61], [-7.1, 1.17, 7.94], [-8.92, 0.92, 8.24], [-8.2, 3.4, 9.06], [-9.85, 2.53, 9.16], [-6.34, 1.16, 9.72], [-7.43, 4.56, 10.31], [-0.74, 3.83, 10.49], [-9.13, 1.56, 10.96], [-7.42, 0.81, 11.31], [-8.4, 4.18, 11.85], [-9.89, 2.9, 12.18], [-6.65, 2.03, 12.57], [-0.76, 4.56, 13.04], [-7.41, 3.68, 13.43], [-8.94, 2.42, 13.83], [-7.41, 1.16, 14.22], [-5.7, 0.29, 14.61], [-6.65, 2.82, 15.08], [-9.89, 1.95, 15.47], [-8.37, 0.68, 15.87], [-7.41, 4.18, 16.26], [-9.13, 3.31, 16.65], [-5.7, 1.08, 17.12], [-7.41, 0.21, 17.51], [-1.52, 3.71, 17.91], [-9.89, 2.44, 18.31], [-8.17, 1.57, 18.7], [-9.13, 4.1, 19.17], [-7.4, 3.35, 19.52], [-1.0, 1.97, 19.92], [-7.39, 0.67, 20.35], [-1.71, 4.56, 20.69], [-8.18, 2.37, 21.32], [-0.03, 1.68, 21.46], [-6.45, 0.24, 22.04], [-7.44, 3.64, 22.56], [-0.79, 2.87, 22.8], [-9.17, 0.38, 23.53], [-0.09, 4.61, 23.53], [-8.61, 3.37, 24.21], [-9.87, 1.92, 24.36], [-6.89, 1.0, 24.93], [-8.83, 4.79, 6.74], [-9.82, 8.92, 7.5], [-3.65, 7.54, 7.61], [-9.57, 5.93, 7.94], [-1.51, 5.68, 8.24], [-0.78, 8.17, 9.06], [-2.44, 7.29, 9.16], [-8.81, 5.92, 9.72], [-0.02, 9.32, 10.31], [-3.21, 8.59, 10.49], [-1.71, 6.32, 10.96], [-0.01, 5.57, 11.31], [-0.98, 8.94, 11.85], [-2.47, 7.66, 12.18], [-9.13, 6.79, 12.57], [-3.23, 9.32, 13.04], [-9.89, 8.44, 13.43], [-1.52, 7.18, 13.83], [-9.89, 5.92, 14.22], [-8.17, 5.05, 14.61], [-9.13, 7.58, 15.08], [-2.47, 6.71, 15.47], [-0.95, 5.44, 15.87], [-9.89, 8.94, 16.26], [-1.71, 8.07, 16.65], [-8.17, 5.84, 17.12], [-9.89, 4.97, 17.51], [-3.99, 8.47, 17.91], [-2.47, 7.2, 18.31], [-0.76, 6.33, 18.7], [-1.71, 8.86, 19.17], [-0.0, 8.09, 19.48], [-3.45, 6.8, 19.95], [-0.04, 5.42, 20.34], [-4.21, 9.38, 20.82], [-0.76, 7.22, 21.19], [-2.53, 6.53, 21.57], [-8.92, 5.04, 22.02], [-9.83, 8.5, 22.3], [-3.27, 7.71, 22.9], [-1.67, 5.56, 23.0], [-2.47, 9.46, 23.66], [-1.54, 8.1, 24.74], [-2.25, 6.38, 24.59], [-0.9, 4.96, 25.24], [-8.06, 8.25, 36.18], [-1.14, 9.2, 36.46], [-1.13, 9.2, 33.32], [-8.06, 8.25, 33.28], [-8.06, 8.24, 30.31], [-1.13, 9.2, 30.18], [-1.17, 9.18, 26.83], [-8.11, 8.29, 27.31], [-4.1, 0.63, 36.18], [-7.07, 1.58, 36.46], [-7.07, 1.58, 33.32], [-4.1, 0.63, 33.28], [-4.08, 0.62, 30.31], [-7.04, 1.59, 30.21], [-6.88, 1.64, 27.04], [-4.04, 0.42, 27.35], [-6.08, 4.44, 36.18], [-9.04, 5.39, 36.46], [-9.04, 5.39, 33.32], [-6.08, 4.44, 33.28], [-6.06, 4.46, 30.29], [-9.07, 5.39, 30.16], [-9.15, 5.4, 26.88], [-6.19, 4.55, 27.32], [-2.13, 6.34, 36.18], [-5.09, 7.3, 36.46], [-5.09, 7.29, 33.32], [-2.13, 6.34, 33.28], [-2.15, 6.34, 30.35], [-5.11, 7.3, 30.21], [-5.19, 7.25, 26.43], [-2.28, 6.4, 27.45], [-0.15, 2.54, 36.18], [-3.11, 3.49, 36.46], [-3.11, 3.48, 33.32], [-0.15, 2.53, 33.28], [-0.15, 2.52, 30.32], [-3.11, 3.47, 30.18], [-2.91, 3.38, 26.09], [-9.86, 2.45, 27.25]], "relaxed_positions_A": [[-1.42, 0.03, 6.74], [-2.4, 4.16, 7.5], [-6.13, 2.78, 7.61], [-2.16, 1.17, 7.94], [-3.98, 0.92, 8.24], [-3.26, 3.4, 9.06], [-4.91, 2.53, 9.16], [-1.4, 1.16, 9.72], [-2.49, 4.56, 10.31], [-5.68, 3.83, 10.49], [-4.18, 1.56, 10.96], [-2.48, 0.81, 11.31], [-3.45, 4.18, 11.85], [-4.94, 2.9, 12.18], [-1.71, 2.03, 12.57], [-5.7, 4.56, 13.04], [-2.47, 3.68, 13.43], [-3.99, 2.42, 13.83], [-2.47, 1.16, 14.22], [-0.76, 0.29, 14.61], [-1.71, 2.82, 15.08], [-4.94, 1.95, 15.47], [-3.42, 0.68, 15.87], [-2.47, 4.18, 16.26], [-4.18, 3.31, 16.65], [-0.76, 1.08, 17.12], [-2.47, 0.21, 17.51], [-6.46, 3.71, 17.91], [-4.94, 2.44, 18.31], [-3.23, 1.57, 18.7], [-4.18, 4.1, 19.17], [-2.47, 3.22, 19.54], [-5.89, 1.96, 19.96], [-2.46, 0.71, 20.33], [-6.65, 4.58, 20.78], [-3.22, 2.35, 21.2], [-4.92, 1.47, 21.59], [-1.5, 0.24, 21.96], [-2.43, 3.73, 22.33], [-5.67, 2.89, 22.8], [-4.12, 0.55, 23.19], [-4.88, 4.56, 23.58], [-3.4, 3.28, 24.02], [-4.86, 1.95, 24.33], [-1.64, 1.09, 24.71], [-3.89, 4.79, 6.74], [-4.87, 8.92, 7.5], [-8.6, 7.54, 7.61], [-4.63, 5.93, 7.94], [-6.45, 5.68, 8.24], [-5.73, 8.17, 9.06], [-7.38, 7.29, 9.16], [-3.87, 5.92, 9.72], [-4.96, 9.32, 10.31], [-8.15, 8.59, 10.49], [-6.65, 6.32, 10.96], [-4.95, 5.57, 11.31], [-5.93, 8.94, 11.85], [-7.41, 7.66, 12.18], [-4.18, 6.79, 12.57], [-8.17, 9.32, 13.04], [-4.94, 8.44, 13.43], [-6.46, 7.18, 13.83], [-4.94, 5.92, 14.22], [-3.23, 5.05, 14.61], [-4.18, 7.58, 15.08], [-7.41, 6.71, 15.47], [-5.89, 5.44, 15.87], [-4.94, 8.94, 16.26], [-6.65, 8.07, 16.65], [-3.23, 5.84, 17.12], [-4.94, 4.97, 17.51], [-8.94, 8.47, 17.91], [-7.41, 7.2, 18.31], [-5.7, 6.33, 18.7], [-6.65, 8.86, 19.17], [-4.95, 7.99, 19.55], [-8.35, 6.72, 19.96], [-4.96, 5.46, 20.33], [-9.12, 9.36, 20.74], [-5.69, 7.1, 21.21], [-7.41, 6.25, 21.61], [-3.98, 4.98, 21.96], [-4.89, 8.44, 22.39], [-8.21, 7.66, 22.74], [-6.63, 5.37, 23.29], [-7.36, 9.27, 23.54], [-5.89, 8.0, 24.03], [-7.57, 6.7, 24.41], [-3.95, 5.74, 24.85], [-6.36, 0.03, 6.74], [-7.35, 4.16, 7.5], [-1.18, 2.78, 7.61], [-7.1, 1.17, 7.94], [-8.92, 0.92, 8.24], [-8.2, 3.4, 9.06], [-9.85, 2.53, 9.16], [-6.34, 1.16, 9.72], [-7.43, 4.56, 10.31], [-0.74, 3.83, 10.49], [-9.13, 1.56, 10.96], [-7.42, 0.81, 11.31], [-8.4, 4.18, 11.85], [-9.89, 2.9, 12.18], [-6.65, 2.03, 12.57], [-0.76, 4.56, 13.04], [-7.41, 3.68, 13.43], [-8.94, 2.42, 13.83], [-7.41, 1.16, 14.22], [-5.7, 0.29, 14.61], [-6.65, 2.82, 15.08], [-9.89, 1.95, 15.47], [-8.37, 0.68, 15.87], [-7.41, 4.18, 16.26], [-9.13, 3.31, 16.65], [-5.7, 1.08, 17.12], [-7.41, 0.21, 17.51], [-1.52, 3.71, 17.91], [-9.89, 2.44, 18.31], [-8.17, 1.57, 18.7], [-9.13, 4.1, 19.17], [-7.41, 3.23, 19.58], [-0.95, 1.97, 19.95], [-7.42, 0.71, 20.34], [-1.72, 4.6, 20.67], [-8.15, 2.36, 21.24], [0.01, 1.51, 21.61], [-6.42, 0.18, 21.95], [-7.43, 3.73, 22.49], [-0.74, 2.91, 22.73], [-9.07, 0.63, 23.26], [0.06, 4.69, 23.66], [-8.39, 3.39, 24.28], [-9.89, 2.06, 24.4], [-6.54, 1.07, 24.62], [-8.83, 4.79, 6.74], [-9.82, 8.92, 7.5], [-3.65, 7.54, 7.61], [-9.57, 5.93, 7.94], [-1.51, 5.68, 8.24], [-0.78, 8.17, 9.06], [-2.44, 7.29, 9.16], [-8.81, 5.92, 9.72], [-0.02, 9.32, 10.31], [-3.21, 8.59, 10.49], [-1.71, 6.32, 10.96], [-0.01, 5.57, 11.31], [-0.98, 8.94, 11.85], [-2.47, 7.66, 12.18], [-9.13, 6.79, 12.57], [-3.23, 9.32, 13.04], [-9.89, 8.44, 13.43], [-1.52, 7.18, 13.83], [-9.89, 5.92, 14.22], [-8.17, 5.05, 14.61], [-9.13, 7.58, 15.08], [-2.47, 6.71, 15.47], [-0.95, 5.44, 15.87], [-9.89, 8.94, 16.26], [-1.71, 8.07, 16.65], [-8.17, 5.84, 17.12], [-9.89, 4.97, 17.51], [-3.99, 8.47, 17.91], [-2.47, 7.2, 18.31], [-0.76, 6.33, 18.7], [-1.71, 8.86, 19.17], [0.01, 8.0, 19.56], [-3.45, 6.73, 19.92], [0.01, 5.47, 20.34], [-4.16, 9.33, 20.73], [-0.75, 7.15, 21.19], [-2.48, 6.28, 21.52], [-8.89, 4.99, 21.98], [-9.9, 8.52, 22.41], [-3.19, 7.55, 22.86], [-1.65, 5.44, 23.01], [-2.41, 9.22, 23.6], [-0.91, 8.01, 24.17], [-2.2, 6.55, 24.41], [-1.08, 5.02, 25.28], [-8.08, 8.53, 35.76], [-1.16, 9.48, 36.05], [-1.16, 9.47, 32.91], [-8.08, 8.52, 32.87], [-8.08, 8.5, 29.86], [-1.16, 9.47, 29.78], [-1.1, 9.33, 26.37], [-8.05, 8.35, 26.55], [-4.13, 0.91, 35.76], [-7.09, 1.86, 36.05], [-7.09, 1.86, 32.91], [-4.13, 0.91, 32.87], [-4.14, 0.92, 29.82], [-7.1, 1.85, 29.74], [-7.21, 2.04, 26.39], [-4.19, 1.02, 26.8], [-6.1, 4.72, 35.76], [-9.07, 5.67, 36.05], [-9.07, 5.67, 32.91], [-6.11, 4.72, 32.87], [-6.09, 4.72, 29.88], [-9.08, 5.67, 29.8], [-9.19, 5.48, 26.63], [-6.14, 4.78, 26.96], [-2.15, 6.62, 35.76], [-5.11, 7.57, 36.05], [-5.11, 7.57, 32.91], [-2.15, 6.62, 32.87], [-2.18, 6.62, 29.98], [-5.14, 7.59, 29.75], [-5.01, 7.54, 26.05], [-2.26, 6.8, 27.15], [-0.17, 2.81, 35.76], [-3.14, 3.77, 36.05], [-3.14, 3.76, 32.91], [-0.17, 2.81, 32.87], [-0.19, 2.8, 29.94], [-3.14, 3.77, 29.76], [-2.98, 3.93, 26.2], [-10.1, 2.63, 27.03]], "largest_force_eV_per_A": 0.24}, "notes_on_the_results": {"warnings": ["Alone, the slab of Cr₂O₃ has states deep in its gap, as a face that isn't fully reconstructed does. Its bare levels, the dipole and the work may therefore be far from a real surface's, and so may the line-up where the crystals hardly bond.", "The joined cell has rearranged, moving an atom of O in Cr₂O₃ by 2.1 Å, and another search could end elsewhere.", "Relaxation hadn't settled in the joined cell (0.24 eV/Å)."]}, "run_times": ["structure search with the learned potential PET-MAD and D3 (220 atoms): 641 s on 16 vCPUs (AMD EPYC).", "r²SCAN+rVV10 potentials and edges of a bulk crystal in our DFT code (10 atoms): 21 s on 16 vCPUs (AMD EPYC).", "HSE06 band edges of a bulk crystal in our DFT code (10 atoms): 43 s on 16 vCPUs (Intel Xeon).", "r²SCAN+rVV10 relaxation of a slab in our DFT code, 4 runs (40 to 220 atoms): 32 to 3,906 s each on 16 vCPUs (AMD EPYC).", "r²SCAN+rVV10 relaxation of a slab in our DFT code (220 atoms): 19,741 s on 16 vCPUs (Intel Xeon).", "r²SCAN+rVV10 single point of a slab in our DFT code (220 atoms): 457 s on 60 vCPUs (AMD EPYC).", "r²SCAN+rVV10 single point of a slab in our DFT code, 2 runs (40 to 180 atoms): 17 to 433 s each on 16 vCPUs (AMD EPYC)."]}